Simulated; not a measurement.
{"formula": "CaY2Ni9", "space_group": "R3m", "property": "Bader charges", "method": {"name": "r²SCAN, with Bader's analysis of the density", "program": "our DFT code", "known_error": "In our tests on over 100 crystals, our DFT code's and VASP's mean charges of an element differed by 0.01 e in the median, and by about 0.3 e at most, in perchlorates, where our DFT code's match a calculation with all the electrons."}, "notes": ["Sites are numbered by element in the order of the structure's list, and are given only where an element's atoms differ by 0.05 e or more.", "A Bader charge is not an oxidation state: in a salt it's usually smaller, and in an alloy it also counts how the atoms share the space.", "Our own script averages the atoms' charges, and gives any maximum of the density on a bond between two like atoms of a non-metal or metalloid to those atoms.", "Electrons between the atoms, as in an electride, count as an atom's unless the density has a maximum there."], "caution": "The crystal's structure or ground state is in some doubt; see the notes after the results.", "structure": {"cell": {"a": 4.923, "c": 24.166}, "sites": [["Ca", "3a", 0, 0, 0], ["Y", "3a", 0, 0, 0.1383], ["Y", "3a", 0, 0, 0.2799], ["Ni", "3a", 0, 0, 0.4725], ["Ni", "3a", 0, 0, 0.6396], ["Ni", "3a", 0, 0, 0.8067], ["Ni", "9b", 0.1664, 0.8336, 0.5536], ["Ni", "9b", 0.1668, 0.8332, 0.3923]], "relaxed_in": "r²SCAN", "starting_structure": "a guess, made by putting other elements into another crystal's structure, and relaxing or resizing it with learned potentials"}, "values": {"mean_charges_e": {"Ca": 1.23, "Y": 1.63, "Ni": -0.5}, "charges_of_unlike_sites_e": {"Y1": 1.71, "Y2": 1.55, "Ni1": -0.35, "Ni2": -0.66, "Ni3": -0.35, "Ni4": -0.53, "Ni5": -0.51}, "mean_basin_volumes_Å3": {"Ca": 12.0, "Y": 14.5, "Ni": 14.2}}, "ground_state": {"method": "r²SCAN", "program": "our DFT code", "energy_above_hull_meV_per_atom": 6, "magnetic_order": "ferromagnetic", "kind_of_order_is_decided_in_this_method": false}, "notes_on_the_results": {"notes": ["The remaining notes are on the crystal's structure and ground state.", "Learned potentials relaxed some other structures of this formula and put them higher, and DFT didn't calculate them, so one may still be lower.", "The magnetic order is undecided, since the lowest states are too close to rank with confidence. DFT often gives a metal weak moments that the real one lacks, so this one's may not be real."]}, "run_times": {"this_property": ["Our DFT code, r²SCAN single point with Bader charges (12 atoms, 512 k-points, spin-polarised): 74 s on 16 vCPUs (AMD EPYC)."]}}